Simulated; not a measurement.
{"film": "amorphous In–Sn oxide (In:Sn = 5:1)", "defect": "an oxygen vacancy", "series": "Oxygen vacancies in amorphous In–Sn oxide (In:Sn = 5:1), from site to site", "method": "Plane-wave PAW DFT in our DFT code, at the one k-point (¼, ¼, ¼) and at the film's own fixed lattice. r²SCAN found the structures, with the middle of a smooth cutoff at 330 eV in the searches and then at 540 eV. HSE06, DD-PBE0 and HISS are single points at those structures, at 510 eV. DD-PBE0 has 1/ε∞ = 0.242 of exact exchange, by the film's calculated ε∞, and HISS is a double range-separated hybrid. An even number of electrons was relaxed without spin, and then tested for a lower magnetic state in r²SCAN, but in the hybrids only at saddles with a narrow gap. \"HSE06, relaxed\" is no single point, but has each structure converged again in HSE06. At each charge DFT relaxed starting structures about the site, and for a full shell that stayed there a learned potential proposed more. The lowest form at the site was taken, which needn't be the lowest in the cell. Where hops were searched, it then settled, step by step, into any lower minimum that it reaches with its electrons kept, either over less than 0.2 eV or, if that minimum is no hop away, by a way no higher than its lowest hop. Values are for the settled form unless they say otherwise. A vacancy lies at that O site of the perfect film which is left over when all O are matched to those by the least movement, so it can move while trapped electrons stay on some of the same metals. An ionised one often settles at another site, and its main level then includes that move. Annealing, which wasn't done, would let an ionised one find lower sites and the glass close up further about it, and so raise its levels. Where no other start held two electrons, some moved metals or an O by 1 to 3 Å to make room for them, and how fast such a form arises is unknown. A hop moves an O or H by over 1.5 Å to another site, or changes what an H is bonded to. It keeps any trapped electrons at every minimum and saddle on its way, and in r²SCAN has a barrier back of at least 0.15 eV. Its barrier is r²SCAN's highest saddle over the start, with no zero-point energy or correction for images. Where it has several, those within 0.1 eV of that one were tested too, and some lower ones, as where its prefactor is large. Its rate adds the waiting time over any of them that lengthens the wait by a quarter or more in some method. An untested one may still be the slowest. A rate is along that one way, and counts no time in any minimum but the start. A hop's end may fall further. A single hop may be undone, so these aren't the activation energies of diffusion. Climbing-image nudged elastic bands (NEBs) ran towards the likeliest neighbouring minima. A saddle was sought at each hump, and any that converged was relaxed down both sides, until saddles, or NEBs with no hump, joined the two ends, or a few rounds had run. The lowest hops found are given, with each sort of end in turn. Rates are from harmonic transition-state theory with quantum modes and no thermal expansion, times Skodje and Truhlar's tunnelling factor for a parabolic barrier. A prefactor is one saddle's rate divided by exp(−barrier/kT), so it includes the zero-point energy, which the barrier leaves out. Every method's rate has r²SCAN's prefactor, in which any other mode within 15 cm⁻¹ of zero counts as 15. The modes are the whole cell's, at the lower cutoff. Structures and charges are r²SCAN's. A metal counts as bonded to O and to H within 2.65 and 2.45 Å for In and 2.6 and 2.35 Å for Sn. A bond to O is broken or made if it passes that by 0.15 Å on both sides. Coordinates are in Å from the O, the vacant site, the H or the middle of two H.", "film's_making": "The film is modelled by 6 cubic and periodic cells of 155 atoms, with no surface and no hydrogen of their own. They're fully oxidised (In at +3, Sn at +4), so no cation dopes them, and they have no carriers. A learned potential cooled each from a melt, at 30 K/ps from 1,900 to 700 K, at no pressure. Its cations began mixed at random, and cells so small can't show whether they would separate. 3 more of this film's cells were dropped for beginning to crystallise. r²SCAN relaxed the cells to zero pressure, though a cube keeps a shear stress, mostly of 1 to 2 GPa, and aged them: it put a vacancy (neutral, and +2) or a proton at each O, or a hydride beside each metal atom, relaxed, undid that and relaxed again, and kept forms that were over 0.04 eV lower with no O–O or metal–metal bond. A wider search can still find lower ones. A sputtered or ALD film isn't made so, and its structure may differ.", "known_errors": "A random sample of defects was repeated, across some tens of amorphous oxides of In or Sn with various other cations. At the same structures, 55 r²SCAN barriers differed in VASP by 0.04 eV (root mean square; 5% of their mean). Against the RPA at the same structures, 227 barriers differed by 14% of their mean in r²SCAN, 8% in HSE06, 7% in DD-PBE0 and 18% in HISS (root mean squares). On average r²SCAN's were 7% lower, and HISS's 7% higher. The following tests are of the same methods in amorphous In–Ga–Zn oxides, and not in this film. At 34 sites r²SCAN's search was repeated with twice the effort and another seed. Of their 50 lowest barriers, 37 stayed within 0.05 eV. The rest moved by a median of 24%, and three several-fold, mostly as the defect began in another form. At the full cutoff and with opposite finite differences, 12 hops' r²SCAN prefactors moved by 0.08 of a decade (root mean square; 20%), but the harmonic approximation itself wasn't tested. Converged again in cells eight times as large, in r²SCAN at the lower cutoff, 61 barriers moved by 0.10 eV (root mean square; 12% of their mean), and most where the defect rearranges the film widely. Nine more had saddles whose filled level lay over r²SCAN's conduction edge or within 0.3 eV of it, and at least four of those ionised. Even with their electrons kept at the defect, the nine fell by 25% on average (17% in HSE06 at those structures), and two by over 75%. ", "lab_check": "Nothing that this method gives for defects in this film has been checked against measurements. Against six measured amorphous oxides with Sn or Mg, HSE06's gaps were on average 31% too narrow, and HISS's and DD-PBE0's 12 and 15% off (root mean squares). What follows is of the same method in oxides of In, Ga and Zn alone. We found no measured barrier or rate that is known to be this defect's, so these values are unchecked. Models of films' anneals and transistors' drift that were built on like calculations have missed their tests against measurements.", "cell": {"atoms": "In50 Sn10 O95", "side_Å": 12.69, "film's_density_g/cm³": 6.92}, "site": "cell 3, site 96 (In2Sn), an O that was chosen at random, apart from its cell's others", "charges": [{"charge": "+2", "start": {"vacant_O_site_in_the_perfect_film,_which_isn't_the_chosen_one": {"its_metals_(and_how_many_O_each_has)": "Sn at 2.06 Å (6 O), In at 2.23 Å (5 O), In at 2.29 Å (6 O)", "Bader_charge_e": -1.3, "electron's_potential_energy_over_the_mean_at_O_eV": 0.51}}, "search": "19 relaxations at neighbouring places, 31 NEBs and 35 saddles", "hops": [{"hop": "the vacancy moves", "saddles_on_the_way": 1, "film's_change": {"furthest_move": "O by 1.88 Å", "move_over_0.5_Å": "4 O and 1 In", "bonds_broken": "6 In–O", "bonds_made": "2 In–O and 1 Sn–O"}, "saddle": {"its_unstable_mode_moves_most": "O", "moving_O's_metals": "In at 2.04 Å (5 O), Sn at 2.13 Å (6 O), In at 2.25 Å (6 O)", "atoms_within_3.5_Å_of_the_moving_O_xyz": "O 0.00 0.00 0.00; In -0.64 -1.58 -1.12; Sn -0.08 0.63 2.04; In 1.26 1.81 -0.46; O 1.95 0.61 1.39; O 0.00 2.51 1.35; In 2.11 -1.59 1.37; O 0.39 -1.33 2.68; O -2.77 -1.17 -0.63; O -1.98 0.06 2.37; O -1.05 -0.61 -2.93; O -1.03 -3.03 0.41; O 2.68 0.83 -1.64; In -3.23 0.35 0.66; O -2.60 2.25 0.08", "imaginary_wavenumber_cm⁻¹": 36}, "end": {"metals_about_the_emptied_site": "In3"}, "end_over_the_start_eV": {"r²SCAN": 0.55, "HSE06": 0.45, "DD-PBE0": 0.46, "HISS": 0.37, "HSE06, relaxed": 0.48}, "barrier_eV": {"r²SCAN": 0.71, "HSE06": 0.69, "DD-PBE0": 0.69, "HISS": 0.69, "HSE06, relaxed": 0.66}, "barrier's_range_across_methods": {"eV": 0.04, "percent_of_their_mean": 6}, "zero-point_change_eV": 0.0, "rates": {"100 °C": {"prefactor_THz": 13.0, "log10_of_the_rate_per_second": {"r²SCAN": 3.6, "HSE06": 3.9, "DD-PBE0": 3.8, "HISS": 3.8, "HSE06, relaxed": 4.1}, "range_in_decades": 0.6}, "250 °C": {"prefactor_THz": 14.0, "log10_of_the_rate_per_second": {"r²SCAN": 6.3, "HSE06": 6.5, "DD-PBE0": 6.5, "HISS": 6.5, "HSE06, relaxed": 6.7}, "range_in_decades": 0.4}, "400 °C": {"prefactor_THz": 14.0, "log10_of_the_rate_per_second": {"r²SCAN": 7.8, "HSE06": 8.0, "DD-PBE0": 8.0, "HISS": 8.0, "HSE06, relaxed": 8.2}, "range_in_decades": 0.3}}}, {"hop": "the vacancy moves", "saddles_on_the_way": 2, "at_the_highest": "a rearrangement on the way", "film's_change": {"furthest_move": "O by 2.10 Å", "move_over_0.5_Å": "4 O and 2 In", "bonds_broken": "6 In–O", "bonds_made": "6 In–O"}, "saddle": {"its_unstable_mode_moves_most": "In", "moving_O's_metals": "In at 2.06 Å (5 O), In at 2.13 Å (6 O), In at 2.21 Å (5 O)", "atoms_within_3.5_Å_of_the_moving_O_xyz": "O 0.00 0.00 0.00; In -1.86 -0.54 -0.72; In 1.88 0.48 -0.87; In 0.78 -1.17 1.71; O -0.65 0.04 2.62; In -0.92 1.89 1.77; O 2.58 -1.10 0.69; O 2.27 1.68 0.88; O -1.44 0.34 -2.64; O -2.27 -1.79 0.93; O 1.34 1.99 -2.30; O 2.36 -1.10 -2.19; O -0.40 3.38 0.34", "imaginary_wavenumber_cm⁻¹": 69}, "end": {"metals_about_the_emptied_site": "In4"}, "end_over_the_start_eV": {"r²SCAN": 0.48, "HSE06": 0.42, "DD-PBE0": 0.43, "HISS": 0.44, "HSE06, relaxed": 0.41}, "barrier_eV": {"r²SCAN": 0.73, "HSE06": 0.66, "DD-PBE0": 0.67, "HISS": 0.66, "HSE06, relaxed": 0.66}, "barrier's_range_across_methods": {"eV": 0.07, "percent_of_their_mean": 10}, "zero-point_change_eV": 0.02, "other_saddles_that_slow_it": [{"over_r²SCAN's_highest_eV": {"r²SCAN": -0.01, "HSE06": 0.01, "DD-PBE0": 0.01, "HISS": 0.01}, "imaginary_wavenumber_cm⁻¹": 44, "zero-point_change_eV": 0.0, "prefactor_THz": {"100 °C": 13.0, "250 °C": 14.0, "400 °C": 15.0}}], "rates": {"100 °C": {"prefactor_THz": 5.4, "log10_of_the_rate_per_second": {"r²SCAN": 2.8, "HSE06": 3.6, "DD-PBE0": 3.6, "HISS": 3.6, "HSE06, relaxed": 3.6}, "range_in_decades": 0.8}, "250 °C": {"prefactor_THz": 6.2, "log10_of_the_rate_per_second": {"r²SCAN": 5.7, "HSE06": 6.2, "DD-PBE0": 6.2, "HISS": 6.3, "HSE06, relaxed": 6.2}, "range_in_decades": 0.6}, "400 °C": {"prefactor_THz": 6.6, "log10_of_the_rate_per_second": {"r²SCAN": 7.2, "HSE06": 7.7, "DD-PBE0": 7.7, "HISS": 7.7, "HSE06, relaxed": 7.7}, "range_in_decades": 0.5}}, "notes": ["Its rates count the other saddle given too, while the barrier and the prefactor beside them are those of r²SCAN's highest alone. A height over it is from single points at both saddles, as the search left them, with spin tested only at a narrow gap. Relaxed HSE06 takes HSE06's."]}, {"hop": "the vacancy moves", "saddles_on_the_way": 2, "film's_change": {"furthest_move": "O by 2.42 Å", "move_over_0.5_Å": "4 O and 1 In", "bonds_broken": "4 In–O", "bonds_made": "5 In–O and 1 Sn–O"}, "saddle": {"its_unstable_mode_moves_most": "O", "moving_O's_metals": "In at 2.12 Å (5 O), In at 2.38 Å (5 O), In at 2.47 Å (6 O), In at 2.54 Å (7 O)", "atoms_within_3.5_Å_of_the_moving_O_xyz": "O 0.00 0.00 0.00; In -0.19 1.37 -1.60; In -0.86 1.20 1.87; In 2.23 0.66 0.83; In -1.86 -1.61 0.62; Sn 1.39 -2.08 -0.93; O -0.68 -0.88 2.50; O -0.47 -2.70 -0.57; O 2.18 -1.61 0.89; O 1.54 2.26 -0.83; O 0.99 2.00 1.82; O -0.98 -0.20 -2.85; O -3.33 -0.31 -0.83; O -2.11 2.22 -1.58", "imaginary_wavenumber_cm⁻¹": 143}, "end": {"metals_about_the_emptied_site": "In4"}, "end_over_the_start_eV": {"r²SCAN": -0.23, "HSE06": -0.28, "DD-PBE0": -0.28, "HISS": -0.33, "HSE06, relaxed": -0.28}, "barrier_eV": {"r²SCAN": 0.87, "HSE06": 0.93, "DD-PBE0": 0.92, "HISS": 1.07, "HSE06, relaxed": 0.93}, "barrier's_range_across_methods": {"eV": 0.2, "percent_of_their_mean": 21}, "zero-point_change_eV": -0.03, "other_saddles_that_slow_it": [{"over_r²SCAN's_highest_eV": {"r²SCAN": -0.15, "HSE06": -0.25, "DD-PBE0": -0.25, "HISS": -0.4}, "imaginary_wavenumber_cm⁻¹": 44, "zero-point_change_eV": 0.0, "prefactor_THz": {"100 °C": 13.0, "250 °C": 14.0, "400 °C": 15.0}}], "rates": {"100 °C": {"prefactor_THz": 140.0, "log10_of_the_rate_per_second": {"r²SCAN": 2.4, "HSE06": 1.6, "DD-PBE0": 1.7, "HISS": -0.3, "HSE06, relaxed": 1.6}, "range_in_decades": 2.6}, "250 °C": {"prefactor_THz": 130.0, "log10_of_the_rate_per_second": {"r²SCAN": 5.6, "HSE06": 5.2, "DD-PBE0": 5.2, "HISS": 3.8, "HSE06, relaxed": 5.2}, "range_in_decades": 1.8}, "400 °C": {"prefactor_THz": 130.0, "log10_of_the_rate_per_second": {"r²SCAN": 7.4, "HSE06": 7.1, "DD-PBE0": 7.2, "HISS": 6.1, "HSE06, relaxed": 7.1}, "range_in_decades": 1.3}}, "notes": ["Its rates count the other saddle given too, while the barrier and the prefactor beside them are those of r²SCAN's highest alone. A height over it is from single points at both saddles, as the search left them, with spin tested only at a narrow gap. Relaxed HSE06 takes HSE06's."]}]}], "note_on_the_runs": "A run of rough relaxations has up to four, with the time of all and the steps of the longest.", "run_times": ["rough r²SCAN relaxations of a search, in our DFT code, 6 runs (154 atoms): 341 to 1,154 s each on 4 vCPUs (AMD EPYC, AMD EPYC 9755, Intel Xeon).", "rough r²SCAN bands, with their saddles and descents, in our DFT code, 31 runs (154 atoms): 231 to 1,923 s each on 4 vCPUs (AMD EPYC, AMD EPYC 9755, Intel Xeon).", "r²SCAN saddle search and single point, in our DFT code, 3 runs (154 atoms): 220 to 287 s each on 8 vCPUs (AMD EPYC 9755).", "single points in HSE06, DD-PBE0, HISS, with the search for lower states, in our DFT code, 6 runs (154 atoms): 36 to 55 s each on one H100.", "HSE06 saddle search and single point, in our DFT code, 3 runs (154 atoms): 28 to 57 s each on one H100.", "r²SCAN relaxation and single point, in our DFT code, 3 runs (154 atoms): 173 to 201 s each on 8 vCPUs (AMD EPYC 9755).", "HSE06 relaxation and single point, in our DFT code, 3 runs (154 atoms): 19 to 26 s each on one H100.", "the whole cell's rough r²SCAN force constants, by finite differences, in our DFT code, 5 runs (154 atoms): 143 to 170 s each on one H100.", "single points in r²SCAN, HSE06, DD-PBE0, HISS, with the search for lower states, in our DFT code, 3 runs (154 atoms): 40 to 75 s each on one H100."]}